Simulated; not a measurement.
{"material": "P6/mmm NbAu₂(10-10) on P-1 CaGe₂O₅(010)", "family": "metals on semiconductors and insulators", "design": {"substrate": "CaGe2O5", "film": "NbAu2", "fit": 1}, "method": "One abrupt interface between two stoichiometric slabs in vacuum, at 0 K, with the film strained to the substrate. Indices are on the axes of each space group's standard setting. Each crystal was relaxed beforehand in r²SCAN+rVV10 in VASP. The learned potential PET-MAD ranked its faces and endings, and with D3 chose the arrangement, and but for magnetic metals and some other magnets set the film's thinning and inner displacements and each slab's far face, which DFT holds as they are. r²SCAN+rVV10 in our DFT code (PAW, 480 eV, dipole correction) relaxed up to 6 Å on each side of the interface, and the same atoms of each slab alone, for up to three pairs of endings. The values are those of the pair with the highest work of separation less the cost of its two cuts, which is the potential's less what the bare slabs gain in DFT. Band edges are those of the unstrained bulk crystals in HSE06, plus any spin–orbit shift from r²SCAN in VASP, lined up by the atoms' potentials in each slab's middle, and followed to the interface along any field there.", "check_against_measurements": {"summary": "The barriers were compared with published measurements on 249 pairs, whatever face was measured and with a pair's two barriers related by its measured gap, and were 0.45 eV off for electrons and 0.53 for holes (root mean square), with the largest misses on wide gaps. Their differences between two substrates under one metal beat predicting none, though for electrons only narrowly without the gaps of over 5 eV, but those between two metals on one substrate didn't: they were 0.44 eV off against 0.38, though 70% of those measured at 0.2 eV or more had the right sign. The works were compared with those of 62 pairs, mostly from liquid drops on ceramics or glass and then raised by 28% (the median by which the solid metals' calculated surface energies exceed their liquids' measured surface tensions), and were 0.76 J/m² too high on average, most of all on nitrides, SiC and diamond, and their differences were worse than predicting none (1.04 against 0.54 J/m²). The dipole is unchecked. Where two metals' barriers were calculated to differ by 0.65 eV or more, the measured difference was typically a third of that, so a ranking of metals is the calculation's, and may not hold in real contacts. The 25 electron barriers that were calculated at 0.6 eV or less, with 1.5 eV or more for holes, were 0.5 eV too low on average. About a fifth of the library was added after this comparison: most of its magnets, ordered alloys and semimetals, every crystal of over 24 atoms, and those with Pr, Nd or a noble gas. Eleven electron barriers with those metals, seven of them Cr's, were then 0.77 eV off, or 0.43 without Cr on BN, which was 2.2 eV too low. Three more were stopped unfinished.", "properties": {"electron barrier": {"bar": "missed, with an error in a change of substrate of 0.63 eV, against a bar of 0.40 and 1.31 for predicting no change", "least_change_taken_as_resolved": "0.65 eV"}, "hole barrier": {"bar": "missed, with an error in a change of substrate of 0.80 eV, against a bar of 0.40 and 1.71 for predicting no change", "least_change_taken_as_resolved": "0.8 eV"}}, "failed": {"a barrier's change between two metals on one substrate": "an error of 0.44 eV, against a bar of 0.40 and 0.38 for predicting no change", "work of separation": "an error in a change of 1.04 J/m², against a bar of 0.45 and 0.54 for predicting no change"}}, "known_limit": "Against measurements of liquid metals on crystals with a gap, this method's works of separation did worse than predicting no change. They are those of ideal, clean faces, and can be many times the measured ones, above all on diamond, SiC and nitrides.", "warnings": ["Nothing tests how far the two crystals would react in time, or whether this interface could be grown. Other faces, endings or oxygen contents can give very different values."], "caution": "Some of these results are doubtful; see the notes after them.", "substrate": {"formula": "CaGe2O5", "space_group": "P-1", "lattice_lengths_A": [5.413, 5.526, 6.858], "face": "(010)", "cells_in_the_ending": 1, "outer_planes_before_relaxing": "O, CaGeO at 1.6 Å, O at 2.0 Å, O₂ at 2.7 Å (the cut goes through a plane of CaGeO₂, and leaves it partly filled, with O)", "on_the_relaxed_bare_face": "each element's outermost atom lies at a depth of 0.0 Å for O, 1.1 Å for Ca and 1.2 Å for Ge", "hse06_gap_eV": 4.67, "r2scan_rvv10_gap_without_spin_orbit_coupling_eV": 3.48, "spin_orbit_coupling_included": true, "bare_ionisation_energy_eV": 8.84, "bare_electron_affinity_eV": 4.17}, "film": {"formula": "NbAu2", "space_group": "P6/mmm", "lattice_lengths_A": [4.65, 4.65, 2.733], "face": "(10-10)", "cells_in_the_ending": 1, "outer_planes_before_relaxing": "Nb, Au at 1.3 Å, Au at 2.7 Å", "on_the_relaxed_bare_face": "each element's outermost atom lies at a depth of 0.0 Å for Nb and 0.9 Å for Au", "note": "The lattice lengths are the unstrained crystal's, and the bare levels the strained film's.", "bare_work_function_eV": 4.03}, "fit": "6 cells of NbAu₂(10-10) on 2 of CaGe₂O₅(010), with [0001] along [100], in 72.7 Å² and 182 atoms; the film is strained by −0.9% and −3.8% in the plane and +2.8% along its normal", "values": {"electron_barrier_eV": 1.07, "hole_barrier_eV": 3.6, "work_of_separation_J_per_m2": 2.77, "shortest_distance_across_A": 1.88, "interface_dipole_eV": -1.21}, "standard_errors": {}, "definitions": {"electron_barrier_eV": "The substrate's conduction edge less the Fermi level.", "hole_barrier_eV": "The Fermi level less the substrate's valence edge.", "work_of_separation_J_per_m2": "The energy to part the interface into two relaxed slabs, with the film still strained.", "shortest_distance_across_A": "The shortest distance between an atom of the substrate and one of the film.", "interface_dipole_eV": "How far joining raises the film's levels against the substrate's, from where a common vacuum level puts them."}, "search": ["the learned potential PET-MAD, with D3's dispersion, relaxed 30 placings of 3 pairs of endings, and has a work of separation of 2.72 J/m² for this one", "CaGe₂O₅ ends, before relaxing and in one cell of its face, in O, CaGeO at 1.6 Å, O at 2.0 Å, O₂ at 2.7 Å (the cut goes through a plane of CaGeO₂, and leaves it partly filled, with O)", "NbAu₂ ends, before relaxing and in one cell of its face, in Nb, Au at 1.3 Å, Au at 2.7 Å"], "other_endings": ["in the same DFT with NbAu₂ ending in Au, Nb at 1.3 Å, Au at 2.7 Å, which ranks 0.77 J/m² behind: electron barrier 0.82 eV, hole barrier 3.85 eV, dipole +0.49 eV and work of separation 1.63 J/m², with a bare work function of 5.48 eV for NbAu₂ and Nb–O nearest across (its joined cell's furthest atom, of Nb, moved 3.11 Å; less sure, for a rearranged joined cell and the start of a reaction or of mixing)"], "bonding": "shortest distance across 1.88 Å (Nb–O, the film's atom first); contacts within 1.17 times their covalent radii and 0.7 Å of both atoms' shortest: Nb–O 8.3 per nm² at 1.88–2.21 Å, Nb–Ge 2.8 per nm² at 2.59–2.69 Å, Au–Ge 1.4 per nm² at 2.86 Å, Au–Ca 2.8 per nm² at 3.30–3.57 Å", "structure": {"cell_A": [[5.413, 0.0, 0.0], [-2.615, 13.427, 0.0], [0.0, 0.0, 46.08]], "symbols": "O Ca Ge O O O O Ge Ge O O O O Ge Ca O O Ca Ge O O O O Ge Ge O O O O Ge Ca O O Ca Ge O O O O Ge Ge O O O O Ge Ca O O Ca Ge O O O O Ge Ge O O O O Ge Ca O O Ca Ge O O O O Ge Ge O O O O Ge Ca O O Ca Ge O O O O Ge Ge O O O O Ge Ca O O Ca Ge O O O O Ge Ge O O O O Ge Ca O O Ca Ge O O O O Ge Ge O O O O Ge Ca O Au Au Nb Au Au Nb Au Au Nb Au Au Nb Au Au Nb Au Au Nb Au Au Nb Au Au Nb Au Au Nb Au Au Nb Au Au Nb Au Au Nb Au Au Nb Au Au Nb Au Au Nb Au Au Nb Au Au Nb Au Au Nb", "substrate_atoms": 128, "positions_from_the_learned_potential_A": [[2.94, 3.0, 6.81], [2.66, 1.07, 7.96], [3.4, 4.18, 7.96], [-0.59, 5.29, 7.94], [2.25, 5.44, 8.44], [3.71, 2.98, 9.29], [4.62, 0.6, 9.0], [0.63, 5.43, 9.34], [-0.19, 2.08, 9.81], [0.8, 3.57, 9.69], [1.56, 1.28, 10.15], [-0.86, 5.52, 10.73], [1.69, 5.6, 11.08], [3.17, 6.54, 11.13], [2.56, 3.34, 11.19], [4.52, 1.82, 11.45], [2.19, 0.34, 12.79], [0.14, 5.71, 12.98], [-0.39, 2.42, 12.99], [1.08, 3.38, 13.0], [3.76, 3.58, 13.4], [5.2, 1.02, 14.02], [2.03, 5.36, 14.22], [2.18, 3.58, 14.57], [1.48, 0.22, 14.57], [2.32, 1.8, 14.92], [-0.85, 6.14, 15.12], [0.6, 3.58, 15.74], [3.27, 3.78, 16.14], [-0.67, 4.74, 16.15], [4.21, 1.45, 16.16], [0.76, 0.1, 16.36], [-0.21, 5.27, 17.76], [1.76, 3.92, 17.95], [1.23, 0.63, 17.96], [2.7, 1.59, 17.97], [-0.04, 1.79, 18.37], [2.81, 5.95, 18.99], [3.65, 3.57, 19.19], [3.79, 1.79, 19.54], [-0.92, 5.15, 19.54], [3.94, 0.01, 19.89], [0.77, 4.35, 20.09], [2.21, 1.79, 20.71], [4.88, 1.99, 21.11], [0.94, 2.95, 21.12], [1.82, 6.38, 21.14], [3.81, 5.09, 21.4], [1.43, 3.59, 22.7], [3.35, 2.03, 22.89], [4.17, 5.57, 23.05], [0.19, 6.55, 23.29], [2.77, 6.53, 23.51], [4.38, 4.1, 24.01], [-0.22, 1.79, 24.19], [2.62, 13.39, 24.57], [0.7, 3.32, 24.33], [1.25, 4.82, 25.22], [2.24, 2.46, 24.95], [0.9, 13.33, 25.34], [0.83, 0.23, 26.13], [2.46, 1.1, 26.16], [3.36, 4.17, 26.12], [4.51, 2.31, 26.92], [-1.08, 9.71, 6.81], [-1.35, 7.78, 7.96], [-0.61, 10.89, 7.96], [0.8, 12.01, 7.94], [-1.76, 12.16, 8.44], [-0.31, 9.7, 9.29], [0.6, 7.32, 9.0], [2.03, 12.14, 9.34], [1.21, 8.79, 9.81], [2.2, 10.28, 9.69], [2.96, 8.0, 10.15], [0.54, 12.23, 10.73], [-2.33, 12.31, 11.08], [-0.84, 13.25, 11.13], [-1.46, 10.05, 11.19], [0.51, 8.53, 11.45], [3.59, 7.06, 12.79], [1.54, 12.42, 12.98], [1.01, 9.13, 12.99], [2.48, 10.09, 13.0], [-0.26, 10.29, 13.4], [1.19, 7.74, 14.02], [-1.98, 12.07, 14.22], [-1.84, 10.29, 14.57], [2.87, 6.94, 14.57], [3.72, 8.51, 14.92], [0.55, 12.85, 15.12], [1.99, 10.29, 15.74], [-0.75, 10.5, 16.14], [0.72, 11.45, 16.15], [0.2, 8.17, 16.16], [2.16, 6.81, 16.36], [1.19, 11.98, 17.76], [3.16, 10.63, 17.95], [2.63, 7.34, 17.96], [-1.31, 8.3, 17.97], [1.36, 8.5, 18.37], [-1.21, 12.66, 18.99], [-0.36, 10.28, 19.19], [-0.22, 8.5, 19.54], [0.48, 11.86, 19.54], [-0.08, 6.72, 19.89], [2.17, 11.06, 20.09], [3.61, 8.5, 20.71], [0.87, 8.71, 21.11], [2.34, 9.66, 21.12], [-2.2, 13.09, 21.14], [-0.26, 11.74, 21.31], [2.87, 10.13, 22.72], [-0.56, 8.79, 22.97], [0.2, 12.26, 22.91], [1.69, 13.2, 22.9], [-1.13, 13.32, 23.38], [0.47, 10.79, 23.86], [1.23, 8.51, 24.52], [1.41, 6.69, 24.87], [2.2, 10.01, 24.4], [2.84, 11.58, 24.94], [-1.64, 9.16, 24.97], [0.0, 7.01, 26.35], [2.74, 6.7, 26.32], [-1.49, 8.28, 26.55], [-0.49, 11.46, 25.84], [1.38, 10.3, 26.92], [4.38, 1.54, 39.27], [1.74, 12.72, 37.81], [0.32, 1.54, 36.48], [1.74, 12.72, 35.1], [1.73, 10.49, 33.71], [-2.3, 12.76, 32.37], [4.43, 1.53, 30.99], [1.87, 12.68, 29.31], [0.37, 1.41, 28.09], [1.74, 10.49, 39.27], [1.71, 8.25, 37.81], [3.08, 10.49, 36.48], [1.71, 8.25, 35.1], [1.7, 6.01, 33.71], [3.05, 8.25, 32.4], [1.72, 10.55, 31.04], [1.7, 8.19, 29.68], [3.1, 10.21, 28.36], [1.7, 6.01, 39.27], [1.68, 3.77, 37.81], [3.05, 6.01, 36.48], [1.68, 3.77, 35.1], [1.67, 1.53, 33.71], [3.04, 3.73, 32.38], [1.67, 5.81, 30.98], [1.66, 3.81, 28.96], [2.98, 6.19, 28.45], [1.67, 1.54, 39.27], [-0.96, 12.72, 37.81], [3.02, 1.54, 36.48], [-0.96, 12.72, 35.1], [-0.98, 10.49, 33.71], [0.39, 12.76, 32.35], [1.7, 1.58, 30.89], [-0.84, 12.67, 29.25], [3.21, 1.6, 28.51], [-0.97, 10.49, 39.27], [-0.99, 8.25, 37.81], [0.38, 10.49, 36.48], [-0.99, 8.25, 35.1], [-1.01, 6.01, 33.71], [0.35, 8.26, 32.4], [-1.0, 10.59, 31.05], [-0.99, 8.25, 29.7], [0.45, 10.33, 28.56], [-1.0, 6.01, 39.27], [4.39, 3.77, 37.81], [0.35, 6.01, 36.48], [4.39, 3.77, 35.1], [4.37, 1.53, 33.71], [0.33, 3.74, 32.39], [-1.03, 5.99, 31.08], [4.41, 3.87, 29.48], [0.17, 6.21, 28.22]], "relaxed_positions_A": [[2.94, 3.0, 6.81], [2.66, 1.07, 7.96], [3.4, 4.18, 7.96], [-0.59, 5.29, 7.94], [2.25, 5.44, 8.44], [3.71, 2.98, 9.29], [4.62, 0.6, 9.0], [0.63, 5.43, 9.34], [-0.19, 2.08, 9.81], [0.8, 3.57, 9.69], [1.56, 1.28, 10.15], [-0.86, 5.52, 10.73], [1.69, 5.6, 11.08], [3.17, 6.54, 11.13], [2.56, 3.34, 11.19], [4.52, 1.82, 11.45], [2.19, 0.34, 12.79], [0.14, 5.71, 12.98], [-0.39, 2.42, 12.99], [1.08, 3.38, 13.0], [3.76, 3.58, 13.4], [5.2, 1.02, 14.02], [2.03, 5.36, 14.22], [2.18, 3.58, 14.57], [1.48, 0.22, 14.57], [2.32, 1.8, 14.92], [-0.85, 6.14, 15.12], [0.6, 3.58, 15.74], [3.27, 3.78, 16.14], [-0.67, 4.74, 16.15], [4.21, 1.45, 16.16], [0.76, 0.1, 16.36], [-0.21, 5.27, 17.76], [1.76, 3.92, 17.95], [1.23, 0.63, 17.96], [2.7, 1.59, 17.97], [-0.04, 1.79, 18.37], [2.81, 5.95, 18.99], [3.65, 3.57, 19.19], [3.79, 1.79, 19.54], [-0.92, 5.15, 19.54], [3.94, 0.01, 19.89], [0.77, 4.35, 20.09], [2.21, 1.79, 20.71], [4.88, 1.99, 21.11], [0.94, 2.95, 21.12], [1.82, 6.38, 21.14], [3.81, 5.11, 21.37], [1.48, 3.57, 22.66], [3.32, 1.99, 22.95], [4.22, 5.6, 23.01], [0.27, 6.55, 23.18], [2.87, 6.64, 23.47], [4.42, 4.13, 23.96], [-0.2, 1.82, 24.17], [2.56, 13.46, 24.63], [0.75, 3.33, 24.29], [1.4, 4.82, 25.03], [2.24, 2.5, 24.98], [0.88, 13.51, 25.4], [0.88, 0.19, 26.05], [2.35, 1.21, 26.25], [3.42, 4.41, 26.06], [4.43, 2.53, 26.99], [-1.08, 9.71, 6.81], [-1.35, 7.78, 7.96], [-0.61, 10.89, 7.96], [0.8, 12.01, 7.94], [-1.76, 12.16, 8.44], [-0.31, 9.7, 9.29], [0.6, 7.32, 9.0], [2.03, 12.14, 9.34], [1.21, 8.79, 9.81], [2.2, 10.28, 9.69], [2.96, 8.0, 10.15], [0.54, 12.23, 10.73], [-2.33, 12.31, 11.08], [-0.84, 13.25, 11.13], [-1.46, 10.05, 11.19], [0.51, 8.53, 11.45], [3.59, 7.06, 12.79], [1.54, 12.42, 12.98], [1.01, 9.13, 12.99], [2.48, 10.09, 13.0], [-0.26, 10.29, 13.4], [1.19, 7.74, 14.02], [-1.98, 12.07, 14.22], [-1.84, 10.29, 14.57], [2.87, 6.94, 14.57], [3.72, 8.51, 14.92], [0.55, 12.85, 15.12], [1.99, 10.29, 15.74], [-0.75, 10.5, 16.14], [0.72, 11.45, 16.15], [0.2, 8.17, 16.16], [2.16, 6.81, 16.36], [1.19, 11.98, 17.76], [3.16, 10.63, 17.95], [2.63, 7.34, 17.96], [-1.31, 8.3, 17.97], [1.36, 8.5, 18.37], [-1.21, 12.66, 18.99], [-0.36, 10.28, 19.19], [-0.22, 8.5, 19.54], [0.48, 11.86, 19.54], [-0.08, 6.72, 19.89], [2.17, 11.06, 20.09], [3.61, 8.5, 20.71], [0.87, 8.71, 21.11], [2.34, 9.66, 21.12], [-2.2, 13.09, 21.14], [-0.25, 11.74, 21.26], [2.9, 10.07, 22.73], [-0.59, 8.75, 23.14], [0.23, 12.26, 22.85], [1.7, 13.21, 22.9], [-1.09, 13.32, 23.3], [0.47, 10.78, 23.79], [1.24, 8.52, 24.59], [1.42, 6.67, 24.83], [2.21, 10.03, 24.41], [2.74, 11.65, 24.9], [-1.67, 9.36, 25.19], [0.01, 6.66, 26.12], [2.62, 6.6, 26.28], [-1.48, 9.15, 27.1], [-0.53, 11.61, 25.69], [1.24, 11.09, 27.14], [4.12, 2.2, 39.44], [1.48, 13.39, 37.98], [0.06, 2.21, 36.65], [1.48, 13.39, 35.28], [1.47, 11.15, 33.88], [-2.57, 13.44, 32.5], [4.2, 2.36, 31.12], [1.54, 13.4, 29.66], [0.11, 2.21, 28.49], [1.47, 11.16, 39.44], [1.45, 8.92, 37.98], [2.82, 11.16, 36.65], [1.45, 8.92, 35.28], [1.44, 6.68, 33.88], [2.78, 8.88, 32.52], [1.42, 11.15, 31.21], [1.36, 8.79, 29.78], [2.63, 10.99, 28.57], [1.44, 6.68, 39.44], [1.42, 4.44, 37.98], [2.79, 6.68, 36.65], [1.42, 4.44, 35.28], [1.41, 2.2, 33.88], [2.8, 4.43, 32.56], [1.43, 6.44, 31.1], [1.5, 4.54, 29.06], [2.74, 7.0, 28.14], [1.41, 2.2, 39.44], [-1.22, 13.39, 37.98], [2.76, 2.21, 36.65], [-1.22, 13.39, 35.28], [-1.24, 11.15, 33.88], [0.12, 13.44, 32.47], [1.49, 2.31, 31.08], [-1.17, 13.35, 29.49], [2.93, 2.19, 28.58], [-1.23, 11.16, 39.44], [-1.25, 8.92, 37.98], [0.12, 11.16, 36.65], [-1.26, 8.92, 35.28], [-1.27, 6.68, 33.88], [0.06, 8.88, 32.51], [-1.29, 11.24, 31.22], [-1.36, 8.86, 29.94], [0.02, 10.9, 28.69], [-1.26, 6.68, 39.44], [4.13, 4.44, 37.98], [0.09, 6.68, 36.65], [4.13, 4.44, 35.28], [4.11, 2.2, 33.88], [0.08, 4.43, 32.57], [-1.28, 6.53, 31.2], [4.21, 4.68, 29.26], [-0.05, 7.02, 27.97]], "largest_force_eV_per_A": 0.116}, "notes_on_the_results": {"warnings": ["CaGe₂O₅'s bare levels, and so the dipole, are those of its partly filled plane, and may be far from a real surface's. So may the line-up, where the crystals hardly bond.", "The joined cell has rearranged, moving an atom of O in CaGe₂O₅ by 3.5 Å, and another search could end elsewhere.", "The crystals have begun to react or mix, and the values include that. These atoms have lost at least half of their shortest bonds to their own crystal, and are bonded to the other: 4 O of CaGe₂O₅ (from Ge to Nb) and 1 Ge of CaGe₂O₅ (from O to Nb)."]}, "run_times": ["structure search with the learned potential PET-MAD and D3 (182 atoms): 447 s on 16 vCPUs (Intel Xeon).", "r²SCAN+rVV10 potentials and edges of a bulk crystal in our DFT code (16 atoms): 7 s on 16 vCPUs (AMD EPYC).", "HSE06 band edges of a bulk crystal in our DFT code (16 atoms): 16 s on 16 vCPUs (AMD EPYC).", "r²SCAN+rVV10 relaxation of a slab in our DFT code, 7 runs (54 to 182 atoms): 155 to 4,135 s each on 16 vCPUs (Intel Xeon).", "r²SCAN+rVV10 single point of a slab in our DFT code, 2 runs (182 atoms): 357 to 367 s each on 60 vCPUs (AMD EPYC).", "r²SCAN+rVV10 single point of a slab in our DFT code, 3 runs (54 to 128 atoms): 149 to 347 s each on 16 vCPUs (Intel Xeon)."]}